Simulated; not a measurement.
{"series": "Adsorption of the hydrides of Ge, As, Se and Br on Ge(100)-(2×1), with one OH and one H on each dimer, and every OH on the same side of the row", "what_changes": "the element", "about": "These values are gathered from the members' own records, and the series may have further members that aren't given here. A pair of members is compared in the methods that have both. The methods disagree on it if two put it in opposite orders, each by more than any stated margin, and it's otherwise too close to tell if one is within that margin. Signs are counted likewise. A percentage is null where the mean size is within the margin. Agreement between methods doesn't show that they're right.", "quantities": [{"quantity": "adsorption energy, in eV", "methods_and_checks": ["Plane-wave PAW DFT, with one adsorbate in a periodic slab's cell. A learned potential proposed the poses, r²SCAN+rVV10 relaxed the best, and the other functionals took its lowest structure, which they relaxed again on metals and left as it was elsewhere, so another form may be lower in them. Each value is for the lowest structure found in which the adsorbate stays whole, counted from the clean slab and the free adsorbate, and is negative for binding. A member that reacted in every start, or in effect in its lowest structure, is missing. Reactions weren't searched for and no barrier was calculated, so a member with no remark on a lower product may be only metastable too. Members can also differ in their cell, as each one's coverage shows, and unlike surfaces in their slab's thickness and in how fully they're ended."], "members": [{"member": "GeH4", "note": "0.8 per nm²; no bond to the surface; its class is unchecked against measurements", "r²SCAN+rVV10": -0.29, "rev-vdW-DF2": -0.26, "RPBE-D3": -0.26, "HSE06-D3": -0.36, "ωB97M-V": -0.33}, {"member": "AsH3", "note": "0.8 per nm²; no bond to the surface; its class is unchecked against measurements", "r²SCAN+rVV10": -0.31, "rev-vdW-DF2": -0.28, "RPBE-D3": -0.28, "HSE06-D3": -0.39, "ωB97M-V": -0.33}, {"member": "HBr", "note": "0.8 per nm²; hydrogen-bonded; the search also met a lower product of a reaction, at -0.95 eV in r²SCAN+rVV10; its class is unchecked against measurements", "r²SCAN+rVV10": -0.32, "rev-vdW-DF2": -0.29, "RPBE-D3": -0.28, "HSE06-D3": -0.36, "ωB97M-V": -0.32}], "agreement": {"margin": 0.05, "all methods": {"on_each_member's_sign": {"agree": 3, "disagree": 0}, "on_each_pair's_order": {"agree": 0, "disagree": 0, "too_close_to_tell": 3}}, "rev-vdW-DF2 against r²SCAN+rVV10": {"on_each_member's_sign": {"agree": 3, "disagree": 0}, "on_each_pair's_order": {"agree": 0, "disagree": 0, "too_close_to_tell": 3}, "mean_difference": 0.03, "mean_absolute_difference_as_percent_of_the_mean_size": 9.8, "mean_absolute_difference_in_changes_between_members_as_percent_of_their_mean_size": null}, "RPBE-D3 against r²SCAN+rVV10": {"on_each_member's_sign": {"agree": 3, "disagree": 0}, "on_each_pair's_order": {"agree": 0, "disagree": 0, "too_close_to_tell": 3}, "mean_difference": 0.0333, "mean_absolute_difference_as_percent_of_the_mean_size": 10.9, "mean_absolute_difference_in_changes_between_members_as_percent_of_their_mean_size": null}, "HSE06-D3 against r²SCAN+rVV10": {"on_each_member's_sign": {"agree": 3, "disagree": 0}, "on_each_pair's_order": {"agree": 0, "disagree": 0, "too_close_to_tell": 3}, "mean_difference": -0.0633, "mean_absolute_difference_as_percent_of_the_mean_size": 20.7, "mean_absolute_difference_in_changes_between_members_as_percent_of_their_mean_size": null}, "ωB97M-V against r²SCAN+rVV10": {"on_each_member's_sign": {"agree": 3, "disagree": 0}, "on_each_pair's_order": {"agree": 0, "disagree": 0, "too_close_to_tell": 3}, "mean_difference": -0.02, "mean_absolute_difference_as_percent_of_the_mean_size": 6.5, "mean_absolute_difference_in_changes_between_members_as_percent_of_their_mean_size": null}}}]}